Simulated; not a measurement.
{"formula": "Y2Ni4In3", "space_group": "Cmce", "property": "orbital make-up of the electronic states", "method": {"name": "r²SCAN, with Löwdin's projections of the states", "program": "our DFT code", "known_error": "In our tests on 61 crystals, our DFT code and VASP agreed within 0.05 eV on a centre and 1 point on a share nine times in ten, but another choice of orbitals often changes a share by 10 to 60% of itself, and typically moves a centre by 0.1 eV, or by 0.3 for an early metal's d and 0.7 for a metal's p."}, "notes": ["Our DFT code projects the states on free atoms' orbitals, made orthogonal by Löwdin's method, and our own script averages over energy, so counts and shares are approximate.", "A shell's centre is the mean energy of the middle 80% of its filled states, over all its element's atoms, and its marks are the means around their 10% and 90% points. Its count includes its share of the bonds, so a formally empty shell has one too.", "Energies are from the Fermi level, and states are counted down to −12 eV, or −17 for Y 4d, In 5s and In 5p. A shell may have gaps between its marks, so its centre is a mean and needn't be a level. Weight in a distant band can pull a mark far out, and the centre too.", "Densities of states are of both spins, and are converged to about 5%, except beside narrow peaks and in dips. Those at the Fermi level are averaged over about 0.1 eV, so beside a steep edge they take in its tail.", "The rest of the states lies in shells that aren't named, such as most elements' outer s, or in no orbital, as between the atoms. Most metals' empty p shells aren't projected on, so their neighbours' counts and shares take in part of that weight.", "The d shell of Y is wide enough to take in part of the neighbours' states, so its weight in the filled states and at the Fermi level can be too high.", "These states are calculated without spin–orbit coupling, which would split In 5p."], "values": {"filled_shells": {"Y 4d": {"electrons_per_atom": 2.1, "centre_eV": -2.42, "lower_mark_eV": -5.7, "upper_mark_eV": -0.4}, "Ni 3d": {"electrons_per_atom": 8.9, "centre_eV": -1.78, "lower_mark_eV": -2.8, "upper_mark_eV": -0.8}, "In 5s": {"electrons_per_atom": 1.1, "centre_eV": -6.27, "lower_mark_eV": -8.5, "upper_mark_eV": -2.6}, "In 5p": {"electrons_per_atom": 2.4, "centre_eV": -3.01, "lower_mark_eV": -6.4, "upper_mark_eV": -0.6}}, "states_at_the_fermi_level_per_eV_per_atom": 0.59, "mean_states_per_eV_per_atom_in_ranges_from_the_fermi_level": {"−1.5 to 0 eV": 1.27, "−0.3 to 0 eV": 0.73, "0 to 0.3 eV": 0.5, "0 to 1.5 eV": 0.55}, "shares_at_the_fermi_level_percent": {"Ni 3d": 45, "In 5p": 24, "Y 4d": 19, "In 5s": 2, "the rest": 9}, "states_at_the_fermi_level_per_eV_per_atom_of_its_element": {"Y 4d": 0.52, "Ni 3d": 0.59, "In 5s": 0.041, "In 5p": 0.43}}, "structure": {"cell": {"a": 5.798, "b": 16.595, "c": 6.727}, "sites": [["Y", "8f", 0, 0.1016, 0.4174], ["Ni", "8e", 0.25, 0.4197, 0.25], ["Ni", "8f", 0, 0.1573, 0.0071], ["In", "4a", 0, 0, 0], ["In", "8e", 0.25, 0.2591, 0.25]], "relaxed_in": "r²SCAN", "starting_structure": "a guess, made by putting other elements into a known structure and scaling its cell"}, "ground_state": {"method": "r²SCAN", "program": "our DFT code", "energy_above_hull_meV_per_atom": 87, "magnetic_order": "none"}, "notes_on_the_results": {"notes": ["Within 1.5 eV of the Fermi level the density of states, per eV and atom and averaged over about 0.1 eV, is highest (2.67) at −1.30 eV. It stays above half of that from −2.68 to −1.07 eV, which reaches beyond those 1.5 eV. Within 1.5 eV of the Fermi level it is lowest (0.44) at +0.65 eV."]}, "run_times": {"this_property": ["Our DFT code, r²SCAN single point with density of states (18 atoms, 294 k-points, 1,440-point k-mesh for the density of states): 2.2 min on 16 vCPUs (Intel Xeon)."]}}